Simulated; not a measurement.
{"formula": "Sc11Ag4Zn9", "space_group": "Cmmm", "property": "plasma frequency and Fermi velocity", "method": {"name": "r²SCAN", "program": "The DFT code and BoltzTraP2 26.3.1", "known_error": "In our tests on 28 metals, its plasma frequencies missed the measured ones by 13% in the median and were mostly too high, most of all in the magnets Fe and FeSn, at 1.7 and 2.6 times the measured."}, "notes": ["BoltzTraP2 interpolated the bands from 3900 irreducible k-points. The sums over the Fermi surface are at 300 K, without spin–orbit coupling. The plasma frequency is Drude's, unscreened. All electrons are taken to have one mean free path λ, which isn't calculated. Correlations that make electrons heavier are left out."], "caution": "The crystal's structure or ground state is in some doubt; see the notes after the results.", "structure": {"cell": {"a": 13.612, "b": 19.791, "c": 3.363}, "sites": [["Sc", "2a", 0, 0, 0], ["Sc", "4g", 0.2399, 0, 0], ["Sc", "4i", 0, 0.1717, 0], ["Sc", "4i", 0, 0.3481, 0], ["Sc", "8p", 0.2382, 0.1719, 0], ["Ag", "8q", 0.1466, 0.412, 0.5], ["Zn", "2c", 0.5, 0, 0.5], ["Zn", "8q", 0.1158, 0.2596, 0.5], ["Zn", "8q", 0.1204, 0.085, 0.5]], "relaxed_in": "r²SCAN", "starting_structure": "a guess, made by putting other elements into a known structure and scaling its cell"}, "values": {"plasma_frequency_eV": 3.13, "rms_fermi_velocity_1e5_m_per_s": 3.17, "resistivity_times_mean_free_path_1e-16_ohm_m2": 17.2, "lowest_plasma_frequency_eV": 2.55, "highest_plasma_frequency_eV": 3.99, "resistivity_times_mean_free_path_along_best_axis_1e-16_ohm_m2": 11.6, "resistivity_times_mean_free_path_along_worst_axis_1e-16_ohm_m2": 23.1}, "ground_state": {"method": "r²SCAN", "program": "dft", "energy_above_hull_meV_per_atom": 59, "magnetic_order": "none"}, "notes_on_the_results": {"notes": ["The plasma frequency is 3.99 eV along c, 2.64 along b and 2.55 along a, with a root mean square of 3.13. On their own k-mesh, these sums have 0.70 states per eV and atom at the Fermi level.", "The resistivity times λ is 11.6 × 10⁻¹⁶ Ω m² along c, 22.2 along b and 23.1 along a, with a harmonic mean of 17.2.", "The remaining notes are on the crystal's structure and ground state.", "The crystal's relaxation moved far from the starting structure."]}, "run_times": {"this_property": ["r²SCAN single point with band energies, 15 runs (24 atoms, 108 k-points): from 26 s (bands at 96 k-points) to 4.0 min (bands at 975 k-points) on 16 vCPUs, summing to 28 min.", "BoltzTraP2, band interpolation and Boltzmann transport, 5 runs (24 atoms): from 3 s (15 bands, 36 irreducible k-points) to 25 s (16 bands, 1,449 irreducible k-points) on 4 vCPUs (Intel Xeon), summing to 40 s.", "BoltzTraP2, band interpolation and Boltzmann transport (24 atoms, 16 bands, 3,900 irreducible k-points): 54 s on 32 vCPUs (Intel Xeon).", "Together these used 8.0 vCPU-hours."]}}